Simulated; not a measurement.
{"material": "P2/c GdTaO₄(001) on P4/nmm SnO(001)", "family": "junctions of semiconductors and insulators", "design": {"substrate": "SnO", "film": "GdTaO4", "fit": 1}, "method": "One abrupt interface between two stoichiometric slabs in vacuum, at 0 K, with the film strained to the substrate. Indices are on the axes of each space group's standard setting. Each crystal was relaxed beforehand in r²SCAN+rVV10 in VASP. The learned potential PET-MAD ranked its faces and endings, and with D3 chose the arrangement, and but for magnetic metals and some other magnets set the film's thinning and inner displacements and each slab's far face, which DFT holds as they are. r²SCAN+rVV10 in our DFT code (PAW, 480 eV, dipole correction) relaxed up to 6 Å on each side of the interface, and the same atoms of each slab alone, for up to three pairs of endings. The values are those of the pair with the highest work of separation less the cost of its two cuts, which is the potential's less what the bare slabs gain in DFT. Band edges are those of the unstrained bulk crystals in HSE06, plus any spin–orbit shift from r²SCAN in VASP, lined up by the atoms' potentials in each slab's middle, and followed to the interface along any field there.", "check_against_measurements": {"summary": "The valence offsets were compared with published measurements on 103 pairs, whatever face was measured, and the conduction offsets on 40, many of them derived from measured gaps. They were 0.91 and 0.93 eV off (root mean square). Half of the valence offsets were within 0.38 eV, but 19 missed by over 1 eV, and the worst by 3.9 eV. Sorted afterwards, those with a face that is said to be made neutral by a partly filled plane, or with a warning of a field, did no better than predicting no change, and those with a gap of over 6 eV were about 1.2 eV off. The work and the dipole are unchecked. About a fifth of the library was added after this comparison: most of its magnets, ordered alloys and semimetals, every crystal of over 24 atoms, and those with Pr, Nd or a noble gas.", "properties": {"valence offset": {"bar": "missed, with a mean error in a change of 0.92 eV, against a bar of 0.35 and 1.76 for predicting no change", "least_change_taken_as_resolved": "0.95 eV"}, "conduction offset": {"bar": "missed, with a mean error in a change of 0.70 eV, against a bar of 0.35 and 1.42 for predicting no change", "least_change_taken_as_resolved": "0.95 eV"}}}, "known_limit": "Where our DFT code holds a lanthanide's 4f shell in the core, it uses pslibrary's PAW files with an added f projector. That projector was set by agreement with VASP, so a repeat in VASP isn't wholly independent.", "warnings": ["The 4f electrons of Gd are held in the core, as for a trivalent atom, by pslibrary's PAW files with an added f projector that was set by agreement with VASP.", "Nothing tests how far the two crystals would react in time, or whether this interface could be grown. Other faces, endings or oxygen contents can give very different values."], "caution": "Some of these results are doubtful; see the notes after them.", "substrate": {"formula": "SnO", "space_group": "P4/nmm", "lattice_lengths_A": [3.797, 3.797, 4.771], "face": "(001)", "cells_in_the_ending": 1, "outer_planes_before_relaxing": "Sn, O₂ at 1.2 Å, Sn at 2.3 Å", "on_the_relaxed_bare_face": "each element's outermost atom lies at a depth of 0.0 Å for Sn and 1.2 Å for O", "hse06_gap_eV": 0.24, "r2scan_rvv10_gap_without_spin_orbit_coupling_eV": -0.01, "spin_orbit_coupling_included": true, "bare_ionisation_energy_eV": 4.37, "bare_electron_affinity_eV": 4.13}, "film": {"formula": "GdTaO4", "space_group": "P2/c", "lattice_lengths_A": [5.141, 5.462, 5.326], "face": "(001)", "cells_in_the_ending": 1, "outer_planes_before_relaxing": "O, O at 0.5 Å, GdTa at 1.3 Å, O at 2.1 Å (the cut goes through a plane of O₂, and leaves it partly filled, with O)", "on_the_relaxed_bare_face": "each element's outermost atom lies at a depth of 0.0 Å for O, 1.1 Å for Gd and 1.1 Å for Ta", "note": "The lattice lengths are the unstrained crystal's, and the bare levels the strained film's.", "hse06_gap_eV": 5.6, "r2scan_rvv10_gap_without_spin_orbit_coupling_eV": 4.54, "spin_orbit_coupling_included": true, "bare_ionisation_energy_eV": 8.56, "bare_electron_affinity_eV": 2.96}, "fit": "1 cell of GdTaO₄(001) on 2 of SnO(001), with [010] along [110], in 28.8 Å² and 82 atoms; the film is strained by +4.5% and −1.7% in the plane and −0.9% along its normal", "values": {"valence_offset_eV": -3.65, "conduction_offset_eV": 1.71, "work_of_separation_J_per_m2": 0.73, "shortest_distance_across_A": 2.98, "interface_dipole_eV": 0.54, "alignment": "straddling (type I), with the lower conduction edge in SnO and the higher valence edge in SnO"}, "standard_errors": {}, "definitions": {"valence_offset_eV": "The film's valence edge less the substrate's.", "conduction_offset_eV": "The film's conduction edge less the substrate's.", "work_of_separation_J_per_m2": "The energy to part the interface into two relaxed slabs, with the film still strained.", "shortest_distance_across_A": "The shortest distance between an atom of the substrate and one of the film.", "interface_dipole_eV": "How far joining raises the film's levels against the substrate's, from where a common vacuum level puts them."}, "search": ["the learned potential PET-MAD, with D3's dispersion, relaxed 32 placings, and has a work of separation of 0.70 J/m² for this one", "SnO ends, before relaxing and in one cell of its face, in Sn, O₂ at 1.2 Å, Sn at 2.3 Å", "GdTaO₄ ends, before relaxing and in one cell of its face, in O, O at 0.5 Å, GdTa at 1.3 Å, O at 2.1 Å (the cut goes through a plane of O₂, and leaves it partly filled, with O)", "the potential has no spin, and was given Y in place of Gd"], "other_endings": [], "bonding": "shortest distance across 2.98 Å (O–Sn, the film's atom first); contacts within 1.17 times their covalent radii and 0.7 Å of both atoms' shortest: Gd–Sn 6.9 per nm² at 3.40–3.46 Å, Ta–Sn 6.9 per nm² at 3.52–3.55 Å", "structure": {"cell_A": [[3.797, 3.797, 0.0], [-3.797, 3.797, 0.0], [0.0, 0.0, 56.0]], "symbols": "Sn O O Sn Sn O O Sn Sn O O Sn Sn O O Sn Sn O O Sn Sn O O Sn Sn O O Sn Sn O O Sn Sn O O Sn Sn O O Sn O O Gd Ta O O O O Gd Ta O O O O Gd Ta O O O O Gd Ta O O O O Gd Ta O O O O Gd Ta O O O O Gd Ta O O", "substrate_atoms": 40, "positions_from_the_learned_potential_A": [[-0.0, 1.9, 7.34], [3.79, 3.8, 8.5], [1.89, 1.9, 8.5], [-1.9, 3.8, 9.65], [0.0, 1.9, 12.24], [0.0, 0.0, 13.4], [1.9, 1.9, 13.4], [-1.9, 3.8, 14.55], [0.0, 1.9, 17.02], [0.0, 0.0, 18.17], [1.9, 1.9, 18.17], [-1.9, 3.8, 19.32], [0.0, 1.9, 21.79], [0.0, 0.0, 22.94], [1.9, 1.9, 22.94], [-1.9, 3.8, 24.09], [0.04, 1.89, 26.79], [-3.78, 3.8, 27.95], [-1.88, 5.69, 28.03], [-1.89, 3.76, 29.07], [-0.0, 5.7, 7.34], [-0.01, 3.8, 8.5], [1.89, 5.7, 8.5], [1.89, 3.8, 9.65], [-0.0, 5.7, 12.24], [0.0, 3.8, 13.4], [-1.9, 1.9, 13.4], [1.9, 3.8, 14.55], [-0.0, 5.7, 17.02], [0.0, 3.8, 18.17], [-1.9, 1.9, 18.17], [1.9, 3.8, 19.32], [-0.0, 5.7, 21.79], [0.0, 3.8, 22.94], [-1.9, 1.9, 22.94], [1.9, 3.8, 24.09], [-0.01, 5.7, 26.79], [0.01, 3.79, 27.92], [-1.89, 1.9, 27.81], [1.9, 3.83, 29.08], [-0.84, 2.9, 48.66], [-0.64, 6.02, 48.42], [-0.63, 0.66, 47.54], [-0.66, 4.37, 47.59], [1.11, 4.21, 46.88], [-2.33, 4.65, 46.52], [-0.88, 2.55, 46.07], [-0.39, 6.76, 45.76], [1.2, 2.83, 44.99], [-2.45, 2.97, 44.99], [1.31, 5.05, 44.21], [-2.89, 4.5, 43.78], [-0.77, 3.2, 43.58], [2.57, 2.66, 43.14], [-1.08, 1.11, 42.39], [-1.2, 4.72, 42.38], [0.51, 4.68, 41.61], [1.13, 1.4, 41.11], [-1.47, 3.02, 41.03], [2.95, 3.53, 40.52], [0.73, 3.3, 39.75], [-2.94, 3.49, 39.76], [0.88, 5.55, 39.0], [0.43, 1.17, 38.5], [-1.23, 3.7, 38.4], [2.12, 3.11, 37.9], [-1.53, 1.56, 37.15], [-1.66, 5.18, 37.14], [0.05, 5.14, 36.37], [0.63, 1.82, 35.92], [-1.91, 3.48, 35.73], [2.46, 3.94, 35.31], [0.24, 3.78, 34.54], [-3.44, 3.94, 34.53], [0.35, 6.01, 33.74], [-0.02, 1.7, 33.41], [-1.71, 4.06, 33.01], [1.64, 3.69, 32.69], [-1.94, 1.96, 31.98], [1.8, 1.93, 31.97], [-0.36, 5.77, 31.08], [0.38, 1.8, 30.82]], "relaxed_positions_A": [[-0.0, 1.9, 7.34], [3.79, 3.8, 8.5], [1.89, 1.9, 8.5], [-1.9, 3.8, 9.65], [0.0, 1.9, 12.24], [0.0, 0.0, 13.4], [1.9, 1.9, 13.4], [-1.9, 3.8, 14.55], [0.0, 1.9, 17.02], [0.0, 0.0, 18.17], [1.9, 1.9, 18.17], [-1.9, 3.8, 19.32], [0.0, 1.9, 21.79], [0.0, 0.0, 22.94], [1.9, 1.9, 22.94], [-1.9, 3.8, 24.09], [0.04, 1.9, 26.64], [-3.79, 3.8, 27.82], [-1.88, 5.69, 27.92], [-1.89, 3.76, 28.93], [-0.0, 5.7, 7.34], [-0.01, 3.8, 8.5], [1.89, 5.7, 8.5], [1.89, 3.8, 9.65], [0.0, 5.7, 12.24], [0.0, 3.8, 13.4], [-1.9, 1.9, 13.4], [1.9, 3.8, 14.55], [0.0, 5.7, 17.02], [0.0, 3.8, 18.17], [-1.9, 1.9, 18.17], [1.9, 3.8, 19.32], [0.0, 5.7, 21.79], [0.0, 3.8, 22.94], [-1.9, 1.9, 22.94], [1.9, 3.8, 24.09], [-0.03, 5.7, 26.64], [0.0, 3.8, 27.78], [-1.9, 1.9, 27.65], [1.9, 3.85, 28.93], [-0.85, 2.89, 48.6], [-0.65, 6.01, 48.36], [-0.64, 0.65, 47.48], [-0.67, 4.36, 47.53], [1.1, 4.2, 46.82], [-2.34, 4.64, 46.46], [-0.89, 2.54, 46.01], [-0.4, 6.75, 45.7], [1.19, 2.82, 44.93], [-2.46, 2.95, 44.93], [1.3, 5.04, 44.15], [-2.9, 4.49, 43.72], [-0.78, 3.19, 43.52], [2.56, 2.65, 43.08], [-1.09, 1.1, 42.33], [-1.21, 4.71, 42.32], [0.5, 4.67, 41.55], [1.12, 1.39, 41.05], [-1.49, 3.01, 40.97], [2.94, 3.52, 40.47], [0.72, 3.29, 39.69], [-2.95, 3.48, 39.7], [0.87, 5.54, 38.94], [0.42, 1.16, 38.44], [-1.24, 3.69, 38.34], [2.11, 3.1, 37.84], [-1.54, 1.55, 37.09], [-1.67, 5.17, 37.08], [0.04, 5.13, 36.31], [0.63, 1.83, 35.86], [-1.93, 3.48, 35.68], [2.47, 3.93, 35.23], [0.22, 3.77, 34.45], [-3.43, 3.94, 34.45], [0.34, 6.02, 33.65], [-0.02, 1.69, 33.33], [-1.71, 4.07, 32.95], [1.64, 3.68, 32.59], [-1.93, 1.96, 31.82], [1.79, 1.93, 31.88], [-0.39, 5.74, 30.98], [0.37, 1.78, 30.72]], "largest_force_eV_per_A": 0.057}, "notes_on_the_results": {"warnings": ["r²SCAN all but closes SnO's gap, so its edges are less sure.", "In the slab of GdTaO₄, the elements' potentials have shifted from the bulk's by amounts that differ by 0.27 eV, and their mean places its edges.", "GdTaO₄'s bare levels, and so the dipole, are those of its partly filled plane, and may be far from a real surface's. So may the line-up, where the crystals hardly bond."]}, "run_times": ["structure search with the learned potential PET-MAD and D3 (82 atoms): 158 s on 16 vCPUs (AMD EPYC).", "r²SCAN+rVV10 potentials and edges of a bulk crystal in our DFT code (4 atoms): 7 s on 16 vCPUs (Intel Xeon).", "HSE06 band edges of a bulk crystal in our DFT code (4 atoms): 8 s on 16 vCPUs (AMD EPYC).", "r²SCAN+rVV10 potentials and edges of a bulk crystal in our DFT code (12 atoms): 5 s on 16 vCPUs (AMD EPYC).", "HSE06 band edges of a bulk crystal in our DFT code (12 atoms): 31 s on 16 vCPUs (AMD EPYC).", "r²SCAN+rVV10 relaxation of a slab in our DFT code, 2 runs (42 to 82 atoms): 69 to 1,243 s each on 16 vCPUs (AMD EPYC).", "r²SCAN+rVV10 single point of a slab in our DFT code, 2 runs (42 to 82 atoms): 32 to 128 s each on 16 vCPUs (AMD EPYC).", "r²SCAN+rVV10 relaxation of a slab in our DFT code (40 atoms): 58 s on 16 vCPUs (AMD EPYC).", "r²SCAN+rVV10 single point of a slab in our DFT code (40 atoms): 20 s on 16 vCPUs (Intel Xeon)."]}